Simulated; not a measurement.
{"series": "Pairs of Si on a site of Zr with a defect on a site of O in monoclinic ZrO2, at the charge +1", "what_changes": "the partner", "about": "These values are gathered from the members' own records, and the series may have further members that aren't given here. A pair of members is compared in the methods that have both. The methods disagree on it if two put it in opposite orders, each by more than any stated margin, and it's otherwise too close to tell if one is within that margin. Signs are counted likewise. A percentage is null where the mean size is within the margin. Agreement between methods doesn't show that they're right.", "quantities": [{"quantity": "the relaxation volume with the Fermi level tied to the conduction band's edge, in Å³", "methods_and_checks": ["Plane-wave PAW DFT, from supercells' stresses, with each method on its own lattice. Against measurements, and as a share of their mean size, HSE06 missed the volumes of 12 dopants in Si, Ge, GaAs and diamond by 20% on average, the pressure shifts of 16 levels in Si, Ge, GaAs and InP by 19%, and the traceless dipoles of 6 defects in Si and diamond by 26%, with every clear sign right. Most of those levels' shifts are largely the band's own. No other host was checked, and so no oxide or nitride."], "members": [{"member": "Cl on a site of O", "HSE06": 3.3, "DD-r²SCAN": 4.9, "r²SCAN": 4.9}, {"member": "F on a site of O", "HSE06": -3.2, "DD-r²SCAN": -2.4, "r²SCAN": -2.4}], "agreement": {"margin": 0.7, "all methods": {"on_each_member's_sign": {"agree": 2, "disagree": 0}, "on_each_pair's_order": {"agree": 1, "disagree": 0}}, "DD-r²SCAN against HSE06": {"on_each_member's_sign": {"agree": 2, "disagree": 0}, "on_each_pair's_order": {"agree": 1, "disagree": 0}, "mean_difference": 1.2, "mean_absolute_difference_as_percent_of_the_mean_size": 36.9, "mean_absolute_difference_in_changes_between_members_as_percent_of_their_mean_size": 12.3}, "r²SCAN against HSE06": {"on_each_member's_sign": {"agree": 2, "disagree": 0}, "on_each_pair's_order": {"agree": 1, "disagree": 0}, "mean_difference": 1.2, "mean_absolute_difference_as_percent_of_the_mean_size": 36.9, "mean_absolute_difference_in_changes_between_members_as_percent_of_their_mean_size": 12.3}}}]}